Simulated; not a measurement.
{"formula": "Ca3P6O6N8", "space_group": "P-3", "property": "orbital make-up of the electronic states", "method": {"name": "r²SCAN, with Löwdin's projections of the states", "program": "our DFT code", "known_error": "In our tests on 61 crystals, our DFT code and VASP agreed within 0.05 eV on a centre and 1 point on a share nine times in ten, but another choice of orbitals often changes a share by 10 to 60% of itself, and typically moves a centre by 0.1 eV, or by 0.3 for an early metal's d and 0.7 for a metal's p."}, "notes": ["Our DFT code projects the states on free atoms' orbitals, made orthogonal by Löwdin's method, and our own script averages over energy, so counts and shares are approximate.", "A shell's centre is the mean energy of the middle 80% of its filled states, over all its element's atoms, and its marks are the means around their 10% and 90% points. Its count includes its share of the bonds, so a formally empty shell has one too.", "What a shell has below the lowest energy that is counted, as in the 2s bands of N, O and F, is left out, so its count can be short.", "Energies are from the valence-band top, and states are counted down to −12 eV. A shell may have gaps between its marks, so its centre is a mean and needn't be a level. Weight in a distant band can pull a mark far out, and the centre too.", "The shares of the highest filled and the lowest empty state are means over any states that are degenerate with them. Those within 0.3 eV can differ, since a flatter band nearby can outweigh that state.", "The rest of the states lies in shells that aren't named, such as most elements' outer s, or in no orbital, as between the atoms. At the lowest empty state it is so large that the named shells are a poor description. Most metals' empty p shells aren't projected on, so their neighbours' counts and shares take in part of that weight.", "The empty d shell of Ca is projected on for the shares, and not for the counts.", "The d shell of Ca is wide enough to take in part of the neighbours' states, so its weight in the filled states can be too high.", "The remaining notes are on the crystal's structure and ground state.", "The gap in r²SCAN is typically 20 to 30% too narrow, by our tests."], "values": {"filled_shells": {"P 3p": {"electrons_per_atom": 1.4, "centre_eV": -6.72, "lower_mark_eV": -9.9, "upper_mark_eV": -3.2}, "O 2p": {"electrons_per_atom": 5.1, "centre_eV": -3.59, "lower_mark_eV": -6.2, "upper_mark_eV": -1.6}, "N 2p": {"electrons_per_atom": 4.5, "centre_eV": -3.79, "lower_mark_eV": -9.2, "upper_mark_eV": -0.9}}, "shares_within_0.3_eV_of_the_valence_band_top_percent": {"N 2p": 90, "O 2p": 5, "P 3p": 1, "Ca 3d": 1, "the rest": 3}, "shares_within_0.3_eV_of_the_conduction_band_bottom_percent": {"Ca 3d": 56, "P 3p": 9, "N 2p": 8, "O 2p": 2, "the rest": 25}, "shares_of_the_highest_filled_state_percent": {"N 2p": 90, "O 2p": 5, "Ca 3d": 2, "the rest": 3}, "shares_of_the_lowest_empty_state_percent": {"Ca 3d": 40, "N 2p": 6, "P 3p": 4, "O 2p": 2, "the rest": 49}}, "structure": {"cell": {"a": 7.224, "c": 5.834}, "sites": [["Ca", "1a", 0, 0, 0], ["Ca", "2d", "1/3", "2/3", 0.1184], ["P", "6g", 0.1779, 0.3966, 0.6172], ["O", "6g", 0.0748, 0.3605, 0.8532], ["N", "2d", "1/3", "2/3", 0.5878], ["N", "6g", 0.0334, 0.3338, 0.3896]], "relaxed_in": "r²SCAN", "starting_structure": "a guess, made by putting other elements into another crystal's structure, and relaxing or resizing it with learned potentials"}, "ground_state": {"method": "r²SCAN", "program": "our DFT code", "energy_above_hull_meV_per_atom": 4, "magnetic_order": "none"}, "run_times": {"this_property": ["Our DFT code, r²SCAN single point with density of states, 2 runs (23 atoms, 80 k-points, 810-point k-mesh for the density of states): 22 to 25 s each on 16 vCPUs (AMD EPYC).", "Of these, the runs added for the analysis of the shells (methods run: r²SCAN) used 6.7 vCPU-minutes.", "Of these, the runs added for the analysis of the band edges (methods run: r²SCAN) used 5.9 vCPU-minutes.", "A calculation may also rest on runs that weren't added for it."]}}